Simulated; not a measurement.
{"title": "S dissolved in MoSi₂, between its sites and at its vacancies", "series": ["Light impurities in MoSi₂, at Mo vacancies", "Light impurities in MoSi₂, at Si vacancies", "Light impurities in MoSi₂, between the sites", "S in silicides, at vacancies", "S in silicides, between the sites"], "method": "Plane-wave PAW DFT in VASP 6.6.1, in a neutral periodic cell of the ideal crystal, of fixed size, with no spin–orbit coupling. The supercells have no spin, though PBEsol tested the guest's main structures for a moment. The learned potentials PET-OMat-S 1.0 and PET-MAD-S 1.6 proposed structures and shaped the optimiser's steps, and give none of the values. r²SCAN relaxed them with quicker settings: a coarse 2×2×2 k-mesh, a smearing of 0.2 eV, a cutoff of 400 eV, and softer PAW datasets, some with fewer semicore shells. Those also gave the guest's force constants, by central differences with the host held still. Its final energies are single points at 500 eV, with the recommended or harder datasets, on a 4×4×4 mesh in the coarse mesh's density (Harris's energy), extrapolated from a smearing of 0.1 eV to none. For those each structure was given any symmetry that it had within 0.1 Å, and stretched to those datasets' lattice, which was relaxed at 800 eV. r²SCAN+rVV10, PBEsol and RPBE gave single points at those structures on the coarse mesh, stretched to each one's own lattice (for r²SCAN+rVV10 only to first order, by the pressure), and take r²SCAN's correction for the mesh and its force constants. Each relaxed its own gases and elements.", "search": "Each potential relaxed the guest from starts all over the crystal and within 2.8 Å of each vacancy, and shook the lowest forms. Forms with a neighbour of another element in the vacancy, and the guest at that neighbour's site, were also sought. r²SCAN screened the unlike low ones by single points, and relaxed the likeliest. A lower form can be missed, and the guest meets no other defect or guest. Twenty random cases were searched again, harder and from another seed but with the same potentials. They gave no lower interstitial, and one trap that was 0.04 eV lower. ", "definitions": "A solution energy is that of putting one guest atom in the crystal, in the lowest form found, and is positive where that costs energy. It's static unless it has the zero-point energies, of the guest and the gas alone. At a vacancy the guest may take the empty site or lie beside it, and the removed atom joins its own pure element (body-centred cubic Mo; diamond-cubic Si), so those energies are lower in a crystal that is poor in that element, and the sites are not for one equilibrium. A binding energy is that gained when an interstitial guest meets a vacancy that is already there. A solubility is the guests per host atom in equilibrium with 1 bar of each named gas, for an ideal gas and guests that don't meet. Above about −2 it only says how far the guest's activity must fall for the solution to be dilute, and any compound that the guest forms with the host would cap it. Values at a temperature count the guest's own harmonic vibrations and its equivalent places, but not the host's vibrations, expansion, melting or changes of phase, which can be worth a decade or two. A relaxation volume is the defect's swelling of the crystal at a fixed shape: the rise in the cell's pressure times its volume, over the bulk modulus for an even scaling of the perfect crystal. A free crystal's can differ much where the crystal is anisotropic or its atoms shift under pressure, and a small one even in sign. The strain energy is roughly what the even swelling would release, and hasn't been taken off.", "known_errors": "We found no sound measurement for this sort of guest and host, so these values are unchecked. In tests, a still finer mesh moved solution and binding energies by up to 0.07 eV (6%) in eight cases, harder datasets at 600 eV by up to 0.04 eV (1%) in six, and a self-consistent density moved five solution energies by up to 0.03 eV (1%). Seventeen metals' vacancies were within 3% of a second program's. The fine mesh's own correction can be 0.6 eV (20 to 60%), so the other methods, which borrow it, aren't wholly independent. The cell's size wasn't tested. Relaxation volumes come from the coarse mesh, and were up to 12% off for five interstitials, and probably about 20% for copper's vacancy, though one doubtful test gave 50%.", "doubts": ["Some of these results are doubtful; see the notes after them."], "host": {"name": "MoSi₂", "structure": "tetragonal MoSi₂ type", "space_group": "I4/mmm (139)", "r²SCAN lattice constants, Å": [3.204, 3.204, 7.823], "r²SCAN bulk modulus, under a uniform stretch with no relaxation, GPa": 222, "supercell": "192 sites, about 15 Å or more from their images", "formation energy, eV per atom": {"r²SCAN": -0.46, "r²SCAN+rVV10": -0.49, "PBEsol": -0.6, "RPBE": -0.47}, "r²SCAN mean Bader charges, e": {"Mo": 0.13, "Si": -0.07}}, "forms": {"as an interstitial": {"solution energy, eV": {"from S₂ gas": {"static": {"r²SCAN": 5.89, "r²SCAN+rVV10": 5.73, "PBEsol": 5.29, "RPBE": 5.79}, "with zero-point energies": {"r²SCAN": 5.95, "r²SCAN+rVV10": 5.79, "PBEsol": 5.34, "RPBE": 5.84}}, "from H₂S, leaving H₂": {"static": {"r²SCAN": 6.71, "r²SCAN+rVV10": 6.55, "PBEsol": 6.26, "RPBE": 6.56}, "with zero-point energies": {"r²SCAN": 6.65, "r²SCAN+rVV10": 6.49, "PBEsol": 6.2, "RPBE": 6.5}}}, "agreement": "r²SCAN, r²SCAN+rVV10, PBEsol and RPBE put the static solution energy from S₂ gas from 5.29 to 5.89 eV, a spread of 10% of r²SCAN's value.", "log₁₀ of the solubility in this form": {"under S₂": {"100 °C": {"r²SCAN": -84.9, "r²SCAN+rVV10": -82.7, "PBEsol": -76.8, "RPBE": -83.5}, "400 °C": {"r²SCAN": -49.2, "r²SCAN+rVV10": -48.0, "PBEsol": -44.7, "RPBE": -48.4}, "800 °C": {"r²SCAN": -32.6, "r²SCAN+rVV10": -31.8, "PBEsol": -29.8, "RPBE": -32.1}}, "under H₂S and H₂": {"100 °C": {"r²SCAN": -92.8, "r²SCAN+rVV10": -90.6, "PBEsol": -86.7, "RPBE": -90.8}, "400 °C": {"r²SCAN": -52.5, "r²SCAN+rVV10": -51.3, "PBEsol": -49.2, "RPBE": -51.4}, "800 °C": {"r²SCAN": -33.7, "r²SCAN+rVV10": -33.0, "PBEsol": -31.6, "RPBE": -33.1}}}, "r²SCAN's lowest form": {"form": "The guest lies 0.7 Å from the nearest site, which is one of Si. Site with no atom of its own within 0.7 Å: Si (0.7 Å from the guest). An atom of Si (2.1 Å from the guest) lies off the sites, or shares one.", "guest's nearest atoms' distances, Å": {"Si": [2.06, 2.35, 2.35], "Mo": [2.34, 2.34, 2.52]}, "guest's Bader charge, e": -1.44, "guest's Bader volume, Å³": 14.7, "quanta of the guest's vibrations, meV": [41, 47, 60], "relaxation volume, Å³": 19.1, "strain energy of the fixed cell, eV": 0.1, "atoms around the guest (x y z from it, Å)": "Si 0.00 2.04 -0.26; Mo 1.60 -0.93 1.43; Mo -1.60 -0.93 1.43; Si 1.71 -1.04 -1.23; Si -1.71 -1.04 -1.23; Mo 0.00 0.63 -2.44; Si 0.00 -2.69 0.15; Si 0.00 0.74 2.75; Mo 1.67 2.35 1.50; Mo -1.67 2.35 1.50; Si 1.96 2.32 -1.22; Si -1.96 2.32 -1.22; Si 3.24 0.65 0.19; Si -3.24 0.65 0.19"}}, "at the Mo vacancy": {"lone vacancy's formation energy, eV": {"r²SCAN": 4.01, "r²SCAN+rVV10": 4.09, "PBEsol": 3.86, "RPBE": 3.62}, "solution energy, with the making of the vacancy, eV": {"from S₂ gas": {"static": {"r²SCAN": 5.13, "r²SCAN+rVV10": 4.97, "PBEsol": 4.38, "RPBE": 4.86}, "with zero-point energies": {"r²SCAN": 5.16, "r²SCAN+rVV10": 5.0, "PBEsol": 4.41, "RPBE": 4.89}}, "from H₂S, leaving H₂": {"static": {"r²SCAN": 5.95, "r²SCAN+rVV10": 5.79, "PBEsol": 5.35, "RPBE": 5.63}, "with zero-point energies": {"r²SCAN": 5.86, "r²SCAN+rVV10": 5.7, "PBEsol": 5.26, "RPBE": 5.55}}}, "binding energy, eV": {"static": {"r²SCAN": 4.77, "r²SCAN+rVV10": 4.85, "PBEsol": 4.78, "RPBE": 4.55}, "with zero-point energies": {"r²SCAN": 4.79, "r²SCAN+rVV10": 4.88, "PBEsol": 4.8, "RPBE": 4.58}}, "agreement": "r²SCAN, r²SCAN+rVV10, PBEsol and RPBE put the static binding energy from 4.55 to 4.85 eV, a spread of 6% of r²SCAN's value.", "log₁₀ of the vacancies per host atom that would trap half of the guests": {"100 °C": {"r²SCAN": -65.0, "r²SCAN+rVV10": -66.1, "PBEsol": -65.1, "RPBE": -62.1}, "400 °C": {"r²SCAN": -36.3, "r²SCAN+rVV10": -36.9, "PBEsol": -36.3, "RPBE": -34.6}, "800 °C": {"r²SCAN": -22.9, "r²SCAN+rVV10": -23.3, "PBEsol": -23.0, "RPBE": -21.9}}, "in r²SCAN": {"form": "The guest lies 0.85 Å from the nearest site, which is one of Mo. Site with no atom of its own within 0.7 Å: Mo (0.9 Å from the guest).", "guest's nearest atoms' distances, Å": {"Si": [2.08, 2.38, 2.38, 2.38, 2.38]}, "guest's Bader charge, e": -1.54, "guest's Bader volume, Å³": 17.2, "quanta of the guest's vibrations, meV": [21, 21, 54], "relaxation volume, Å³": 7.3, "strain energy of the fixed cell, eV": 0.01, "atoms around the guest (x y z from it, Å)": "Si 0.00 0.00 2.08; Si -1.66 1.66 0.42; Si 1.66 -1.66 0.42; Si -1.66 -1.66 0.42; Si 1.66 1.66 0.42; Si -1.57 -1.57 -2.12; Si 1.57 1.57 -2.12; Si -1.57 1.57 -2.12; Si 1.57 -1.57 -2.12; Mo -3.25 0.00 -0.87; Mo 0.00 3.25 -0.87; Mo 3.25 0.00 -0.87; Mo 0.00 -3.25 -0.87; Si 0.00 0.00 -3.44"}}, "at the Si vacancy": {"lone vacancy's formation energy, eV": {"r²SCAN": 2.37, "r²SCAN+rVV10": 2.5, "PBEsol": 2.59, "RPBE": 2.14}, "solution energy, with the making of the vacancy, eV": {"from S₂ gas": {"static": {"r²SCAN": 1.02, "r²SCAN+rVV10": 0.84, "PBEsol": 0.62, "RPBE": 1.26}, "with zero-point energies": {"r²SCAN": 1.05, "r²SCAN+rVV10": 0.87, "PBEsol": 0.66, "RPBE": 1.29}}, "from H₂S, leaving H₂": {"static": {"r²SCAN": 1.83, "r²SCAN+rVV10": 1.65, "PBEsol": 1.59, "RPBE": 2.03}, "with zero-point energies": {"r²SCAN": 1.75, "r²SCAN+rVV10": 1.57, "PBEsol": 1.51, "RPBE": 1.95}}}, "binding energy, eV": {"static": {"r²SCAN": 7.25, "r²SCAN+rVV10": 7.4, "PBEsol": 7.26, "RPBE": 6.67}, "with zero-point energies": {"r²SCAN": 7.27, "r²SCAN+rVV10": 7.42, "PBEsol": 7.28, "RPBE": 6.69}}, "agreement": "r²SCAN, r²SCAN+rVV10, PBEsol and RPBE put the static binding energy from 6.67 to 7.40 eV, a spread of 10% of r²SCAN's value.", "log₁₀ of the vacancies per host atom that would trap half of the guests": {"100 °C": {"r²SCAN": -97.9, "r²SCAN+rVV10": -99.9, "PBEsol": -98.1, "RPBE": -90.0}, "400 °C": {"r²SCAN": -54.2, "r²SCAN+rVV10": -55.3, "PBEsol": -54.3, "RPBE": -49.9}, "800 °C": {"r²SCAN": -34.0, "r²SCAN+rVV10": -34.7, "PBEsol": -34.0, "RPBE": -31.2}}, "in r²SCAN": {"form": "The guest is on a site of Si, 0.06 Å from its centre.", "guest's nearest atoms' distances, Å": {"Mo": [2.53, 2.53, 2.53, 2.53, 2.66], "Si": [2.61, 2.73, 2.73, 2.73, 2.73, 3.23, 3.23, 3.23, 3.23]}, "guest's Bader charge, e": -0.88, "guest's Bader volume, Å³": 14.8, "quanta of the guest's vibrations, meV": [37, 38, 38], "relaxation volume, Å³": 0.3, "strain energy of the fixed cell, eV": 0.0, "atoms around the guest (x y z from it, Å)": "Mo 1.57 -1.57 -1.20; Mo -1.57 -1.57 -1.20; Mo 1.57 1.57 -1.20; Mo -1.57 1.57 -1.20; Si 0.00 0.00 -2.61; Mo 0.00 0.00 2.66; Si -1.65 1.65 1.42; Si 1.65 -1.65 1.42; Si -1.65 -1.65 1.42; Si 1.65 1.65 1.42; Si -3.23 0.00 0.07; Si 0.00 3.23 0.07; Si 3.23 0.00 0.07; Si 0.00 -3.23 0.07"}}}, "notes_on_the_results": {"doubts": ["Vacancies' energies converge slowly with the cell's size in MoSi₂ and WSi₂. "]}, "run_times": ["a perfect crystal, relaxed in r²SCAN in VASP, 4 runs (1 to 3 atoms): 74 to 603 s each on 32 vCPUs (AMD EPYC, Intel Xeon).", "a perfect crystal, relaxed in PBEsol in VASP, 3 runs (1 to 3 atoms): 35 to 330 s each on 32 vCPUs (AMD EPYC).", "a perfect crystal, relaxed in RPBE in VASP, 3 runs (1 to 3 atoms): 33 to 336 s each on 32 vCPUs (AMD EPYC, Intel Xeon).", "a perfect crystal, relaxed in r²SCAN+rVV10 in VASP, 3 runs (1 to 3 atoms): 50 to 656 s each on 32 vCPUs (AMD EPYC).", "a reference gas, relaxed in r²SCAN in VASP, with its vibrations, 3 runs (2 to 3 atoms): 197 to 384 s each on 16 vCPUs (AMD EPYC).", "a reference gas, relaxed in PBEsol in VASP, with its vibrations, 3 runs (2 to 3 atoms): 159 to 232 s each on 16 vCPUs (AMD EPYC).", "a reference gas, relaxed in RPBE in VASP, with its vibrations, 3 runs (2 to 3 atoms): 90 to 222 s each on 16 vCPUs (AMD EPYC, Intel Xeon).", "a reference gas, relaxed in r²SCAN+rVV10 in VASP, with its vibrations, 3 runs (2 to 3 atoms): 550 to 1,131 s each on 16 vCPUs (AMD EPYC, Intel Xeon).", "single points in r²SCAN and r²SCAN+rVV10 in VASP, with Bader charges by critic2, and r²SCAN's levels on the fine mesh, 10 runs (191 to 193 atoms): 5,905 to 15,295 s each on 32 vCPUs (AMD EPYC, Intel Xeon).", "a PBEsol single point in VASP, on the coarse mesh, 10 runs (191 to 193 atoms): 1,150 to 2,186 s each on 16 vCPUs (AMD EPYC, Intel Xeon).", "a RPBE single point in VASP, on the coarse mesh, 10 runs (191 to 193 atoms): 1,357 to 3,570 s each on 16 vCPUs (AMD EPYC, Intel Xeon).", "a search for forms and paths with the learned potential PET-OMat-S 1.0, which only proposes structures (193 atoms): 1,127 s on 8 vCPUs (AMD EPYC).", "a search for forms and paths with the learned potential PET-MAD-S 1.6, which only proposes structures (193 atoms): 1,279 s on 8 vCPUs (AMD EPYC).", "the choice of the next runs, with any further paths from the learned potential PET-OMat-S 1.0, 5 runs: 2 to 31 s each on 4 vCPUs (AMD EPYC, Intel Xeon).", "a r²SCAN single point in VASP, to screen a proposed structure, 39 runs (191 to 193 atoms): 1,122 to 4,384 s each on 16 vCPUs (AMD EPYC, Intel Xeon).", "a r²SCAN relaxation in VASP, with the guest's force constants, 5 runs (192 to 193 atoms): 4,709 to 13,276 s each on 32 vCPUs (AMD EPYC, Intel Xeon).", "a r²SCAN search for a saddle in VASP, with the guest's force constants and a descent to its ends, 6 runs (193 atoms): 15,297 to 26,488 s each on 32 vCPUs (AMD EPYC, Intel Xeon).", "PBEsol single points in VASP, with and without spin, 4 runs (192 to 193 atoms): 2,919 to 4,696 s each on 16 vCPUs (AMD EPYC, Intel Xeon).", "a search for single sites' forms with the learned potential PET-MAD-S 1.6, which only proposes structures, 2 runs (191 atoms): 573 to 1,244 s each on 4 vCPUs (AMD EPYC).", "a search for single sites' forms with the learned potential PET-OMat-S 1.0, which only proposes structures, 2 runs (191 atoms): 472 to 857 s each on 4 vCPUs (AMD EPYC).", "a r²SCAN relaxation in VASP, 2 runs (191 atoms): 2,771 to 3,642 s each on 32 vCPUs (Intel Xeon).", "a search for the guest's forms at a vacancy with the learned potential PET-OMat-S 1.0, which only proposes structures, 4 runs (192 atoms): 186 to 254 s each on 8 vCPUs (AMD EPYC, Intel Xeon).", "a search for the guest's forms at a vacancy with the learned potential PET-MAD-S 1.6, which only proposes structures, 2 runs (192 atoms): 272 to 308 s each on 8 vCPUs (AMD EPYC)."]}